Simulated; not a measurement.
{"material": "Pbam PbZrO₃(001) on Cmcm SnSe(010)", "family": "junctions of semiconductors and insulators", "design": {"substrate": "SnSe Cmcm", "film": "PbZrO3", "fit": 1}, "method": "One abrupt interface between two stoichiometric slabs in vacuum, at 0 K, with the film strained to the substrate. Indices are on the axes of each space group's standard setting. Each crystal was relaxed beforehand in r²SCAN+rVV10 in VASP. The learned potential PET-MAD ranked its faces and endings, and with D3 chose the arrangement, and but for magnetic metals and some other magnets set the film's thinning and inner displacements and each slab's far face, which DFT holds as they are. r²SCAN+rVV10 in our DFT code (PAW, 480 eV, dipole correction) relaxed up to 6 Å on each side of the interface, and the same atoms of each slab alone, for up to three pairs of endings. The values are those of the pair with the highest work of separation less the cost of its two cuts, which is the potential's less what the bare slabs gain in DFT. Band edges are those of the unstrained bulk crystals in HSE06, plus any spin–orbit shift from r²SCAN in VASP, lined up by the atoms' potentials in each slab's middle, and followed to the interface along any field there.", "check_against_measurements": {"summary": "The valence offsets were compared with published measurements on 103 pairs, whatever face was measured, and the conduction offsets on 40, many of them derived from measured gaps. They were 0.91 and 0.93 eV off (root mean square). Half of the valence offsets were within 0.38 eV, but 19 missed by over 1 eV, and the worst by 3.9 eV. Sorted afterwards, those with a face that is said to be made neutral by a partly filled plane, or with a warning of a field, did no better than predicting no change, and those with a gap of over 6 eV were about 1.2 eV off. The work and the dipole are unchecked. About a fifth of the library was added after this comparison: most of its magnets, ordered alloys and semimetals, every crystal of over 24 atoms, and those with Pr, Nd or a noble gas.", "properties": {"valence offset": {"bar": "missed, with a mean error in a change of 0.92 eV, against a bar of 0.35 and 1.76 for predicting no change", "least_change_taken_as_resolved": "0.95 eV"}, "conduction offset": {"bar": "missed, with a mean error in a change of 0.70 eV, against a bar of 0.35 and 1.42 for predicting no change", "least_change_taken_as_resolved": "0.95 eV"}}}, "known_limit": "Our DFT code often warns that a k-mesh, which is shifted off Γ, lacks the crystal's symmetry. For 107 bulk crystals with that warning, the HSE06 gaps were within 0.1 eV of VASP's. Its effect on the slabs is untested.", "warnings": ["Only those faces of PbZrO₃ that have small cells were tried, so it may have one of lower energy.", "Nothing tests how far the two crystals would react in time, or whether this interface could be grown. Other faces, endings or oxygen contents can give very different values."], "substrate": {"formula": "SnSe", "space_group": "Cmcm", "lattice_lengths_A": [4.255, 11.738, 4.228], "face": "(010)", "cells_in_the_ending": 1, "outer_planes_before_relaxing": "SnSe, SnSe at 2.8 Å", "on_the_relaxed_bare_face": "each element's outermost atom lies at a depth of 0.0 Å for Sn and 0.3 Å for Se", "hse06_gap_eV": 0.49, "r2scan_rvv10_gap_without_spin_orbit_coupling_eV": 0.32, "spin_orbit_coupling_included": true, "bare_ionisation_energy_eV": 4.44, "bare_electron_affinity_eV": 3.95}, "film": {"formula": "PbZrO3", "space_group": "Pbam", "lattice_lengths_A": [5.88, 11.804, 8.193], "face": "(001)", "cells_in_the_ending": 1, "outer_planes_before_relaxing": "O₄, Zr₄O₄ at 0.5 Å, Pb₄O₄ at 2.4 Å", "on_the_relaxed_bare_face": "each element's outermost atom lies at a depth of 0.0 Å for O, 0.4 Å for Zr and 2.1 Å for Pb", "note": "The lattice lengths are the unstrained crystal's, and the bare levels the strained film's.", "hse06_gap_eV": 3.53, "r2scan_rvv10_gap_without_spin_orbit_coupling_eV": 3.12, "spin_orbit_coupling_included": true, "bare_ionisation_energy_eV": 5.71, "bare_electron_affinity_eV": 2.17}, "fit": "1 cell of PbZrO₃(001) on 4 of SnSe(010), with [100] along [101], in 72.0 Å² and 184 atoms; the film is strained by +2.2% and +1.5% in the plane and −1.0% along its normal", "values": {"valence_offset_eV": -1.83, "conduction_offset_eV": 1.21, "work_of_separation_J_per_m2": 0.92, "shortest_distance_across_A": 2.21, "interface_dipole_eV": -0.56, "alignment": "straddling (type I), with the lower conduction edge in SnSe and the higher valence edge in SnSe"}, "standard_errors": {"work_of_separation_J_per_m2": 0.01, "valence_offset_eV": 0.05, "conduction_offset_eV": 0.05}, "definitions": {"valence_offset_eV": "The film's valence edge less the substrate's.", "conduction_offset_eV": "The film's conduction edge less the substrate's.", "work_of_separation_J_per_m2": "The energy to part the interface into two relaxed slabs, with the film still strained.", "shortest_distance_across_A": "The shortest distance between an atom of the substrate and one of the film.", "interface_dipole_eV": "How far joining raises the film's levels against the substrate's, from where a common vacuum level puts them.", "standard_errors": "Rough allowances for tied endings, a field in a slab, charge in r²SCAN's bands or a semimetal's gap on the k-mesh. They aren't statistical, and leave out the method's own error."}, "search": ["the learned potential PET-MAD, with D3's dispersion, relaxed 30 placings of 3 pairs of endings, and has a work of separation of 0.93 J/m² for this one", "SnSe ends, before relaxing and in one cell of its face, in SnSe, SnSe at 2.8 Å", "PbZrO₃ ends, before relaxing and in one cell of its face, in O₄, Zr₄O₄ at 0.5 Å, Pb₄O₄ at 2.4 Å"], "other_endings": ["in the same DFT with PbZrO₃ ending in Zr₄O₄, O₄ at 0.5 Å, Pb₄O₄ at 2.3 Å, which ranks 0.02 J/m² behind: valence offset −1.93 eV, conduction offset +1.12 eV, dipole −0.57 eV and work of separation 0.90 J/m², with a bare ionisation energy of 5.79 eV for PbZrO₃ and O–Sn nearest across (its joined cell's furthest atom, of Sn, moved 0.97 Å)", "in the same DFT with PbZrO₃ ending in Pb₄O₄, Zr₄O₄ at 1.9 Å, O₄ at 2.3 Å, which ranks 0.42 J/m² behind: valence offset −1.60 eV, conduction offset +1.45 eV, dipole −0.54 eV and work of separation 0.50 J/m², with a bare ionisation energy of 5.49 eV for PbZrO₃ and O–Sn nearest across (its joined cell's furthest atom, of Sn, moved 0.62 Å)", "another pair of endings ties with the first, in this ranking or in the potential's alone, so its values could have come first"], "bonding": "shortest distance across 2.21 Å (O–Sn, the film's atom first); contacts within 1.17 times their covalent radii and 0.7 Å of both atoms' shortest: O–Sn 1.4 per nm² at 2.21 Å, Zr–Se 5.6 per nm² at 2.88–2.91 Å", "structure": {"cell_A": [[4.228, 4.255, 0.0], [-8.457, 8.51, 0.0], [0.0, 0.0, 60.48]], "symbols": "Sn Se Se Sn Sn Se Se Sn Sn Se Se Sn Sn Se Se Sn Sn Se Se Sn Sn Se Se Sn Sn Se Se Sn Sn Se Se Sn Sn Se Se Sn Sn Se Se Sn Sn Se Se Sn Sn Se Se Sn Sn Se Se Sn Sn Se Se Sn Sn Se Se Sn Sn Se Se Sn Pb Pb Pb Pb O O O O O O O O Zr Zr Zr Zr O O O O Pb Pb Pb Pb O O O O O O O O Zr Zr Zr Zr O O O O Pb Pb Pb Pb O O O O O O O O Zr Zr Zr Zr O O O O Pb Pb Pb Pb O O O O O O O O Zr Zr Zr Zr O O O O Pb Pb Pb Pb O O O O O O O O Zr Zr Zr Zr O O O O Pb Pb Pb Pb O O O O O O O O Zr Zr Zr Zr O O O O", "substrate_atoms": 64, "positions_from_the_learned_potential_A": [[-3.31, 4.09, 7.48], [-1.04, 6.31, 7.73], [-3.16, 4.18, 10.18], [-1.21, 6.19, 10.43], [-3.17, 6.38, 13.42], [-1.06, 4.26, 13.66], [-3.17, 6.38, 16.12], [-1.06, 4.26, 16.37], [-3.17, 4.26, 19.28], [-1.06, 6.38, 19.53], [-3.17, 4.26, 21.99], [-1.06, 6.38, 22.24], [-3.19, 7.04, 25.13], [-1.17, 8.8, 25.5], [-3.24, 6.54, 27.94], [-1.18, 4.62, 28.18], [-3.31, 8.34, 7.48], [-5.26, 6.31, 7.73], [-3.16, 8.43, 10.18], [-5.44, 6.19, 10.43], [-3.17, 10.64, 13.42], [-1.06, 8.51, 13.66], [-3.17, 10.64, 16.12], [-1.06, 8.51, 16.37], [-3.17, 8.51, 19.28], [-5.29, 6.38, 19.53], [-3.17, 8.51, 21.99], [-5.29, 6.38, 22.24], [-3.44, 11.05, 25.14], [-5.25, 8.89, 25.43], [-3.14, 11.03, 27.93], [-1.14, 9.19, 28.74], [-7.54, 8.34, 7.48], [-5.26, 10.57, 7.73], [-7.38, 8.43, 10.18], [-5.44, 10.45, 10.43], [1.06, 2.13, 13.42], [-5.29, 8.51, 13.66], [1.06, 2.13, 16.12], [-5.29, 8.51, 16.37], [-7.4, 8.51, 19.28], [-5.29, 10.64, 19.53], [-7.4, 8.51, 21.99], [-5.29, 10.64, 22.24], [0.87, 2.67, 25.11], [2.99, 4.45, 25.43], [0.93, 2.26, 27.91], [-5.44, 8.83, 28.15], [0.92, 4.09, 7.48], [-1.04, 2.06, 7.73], [1.07, 4.18, 10.18], [-1.21, 1.94, 10.43], [1.06, 6.38, 13.42], [3.17, 4.26, 13.66], [1.06, 6.38, 16.12], [3.17, 4.26, 16.37], [1.06, 4.26, 19.28], [-1.06, 2.13, 19.53], [1.06, 4.26, 21.99], [-1.06, 2.13, 22.24], [0.81, 7.03, 25.12], [-1.2, 4.49, 25.44], [0.89, 6.51, 27.91], [2.93, 4.61, 28.18], [2.89, 4.01, 52.98], [-1.07, 5.08, 52.98], [-5.96, 8.67, 52.96], [-0.67, 8.92, 52.97], [0.37, 6.84, 53.0], [1.46, 2.25, 53.0], [-3.15, 6.12, 52.99], [-3.49, 11.47, 52.99], [0.91, 4.54, 51.32], [-5.43, 6.67, 51.32], [-3.32, 8.8, 51.19], [-1.2, 2.42, 51.2], [-3.35, 6.77, 51.05], [-3.29, 10.82, 51.05], [0.82, 2.45, 51.05], [1.01, 6.64, 51.06], [-1.31, 6.26, 50.85], [-5.33, 11.33, 50.84], [-7.14, 8.91, 50.85], [-3.72, 4.43, 50.85], [2.88, 4.23, 48.96], [-1.05, 4.85, 48.97], [-5.74, 8.65, 48.96], [-0.89, 8.94, 48.97], [0.86, 6.28, 48.98], [0.96, 2.81, 48.98], [-3.71, 6.61, 48.99], [-2.92, 10.98, 48.99], [-5.39, 11.12, 47.21], [-1.24, 6.47, 47.2], [-3.52, 4.5, 47.19], [-7.35, 8.84, 47.19], [-3.36, 10.85, 46.95], [-3.27, 6.74, 46.95], [0.98, 6.72, 46.95], [0.84, 2.37, 46.95], [-3.32, 8.8, 46.79], [-1.2, 2.41, 46.77], [0.91, 4.54, 46.59], [-5.43, 6.68, 46.58], [2.76, 4.31, 44.92], [-0.94, 4.78, 44.92], [-5.65, 8.52, 44.92], [-0.97, 9.06, 44.92], [0.52, 6.8, 44.92], [1.3, 2.29, 44.92], [-3.19, 6.31, 44.92], [-3.45, 11.29, 44.92], [0.91, 4.54, 43.26], [-5.43, 6.67, 43.26], [-3.32, 8.8, 43.06], [-1.2, 2.41, 43.08], [-3.27, 6.74, 42.9], [-3.36, 10.85, 42.9], [0.84, 2.37, 42.9], [0.98, 6.72, 42.9], [-1.24, 6.47, 42.64], [-5.39, 11.13, 42.64], [-7.35, 8.84, 42.65], [-3.52, 4.5, 42.66], [2.88, 4.25, 40.87], [-1.05, 4.83, 40.87], [-5.7, 8.63, 40.87], [-0.93, 8.95, 40.87], [0.93, 6.23, 40.87], [0.89, 2.86, 40.87], [-3.77, 6.68, 40.87], [-2.87, 10.92, 40.87], [-5.39, 11.12, 39.1], [-1.24, 6.47, 39.1], [-3.52, 4.5, 39.08], [-7.35, 8.84, 39.08], [-3.36, 10.85, 38.84], [-3.27, 6.74, 38.84], [0.98, 6.72, 38.84], [0.84, 2.37, 38.84], [-3.32, 8.8, 38.68], [-1.2, 2.41, 38.66], [0.91, 4.54, 38.48], [-5.43, 6.68, 38.48], [2.76, 4.31, 36.81], [-0.94, 4.78, 36.82], [-5.65, 8.52, 36.82], [-0.97, 9.06, 36.82], [0.52, 6.8, 36.81], [1.3, 2.29, 36.81], [-3.19, 6.31, 36.81], [-3.45, 11.29, 36.81], [0.91, 4.54, 35.15], [-5.43, 6.67, 35.15], [-3.33, 8.8, 34.95], [-1.22, 2.4, 34.98], [-3.26, 6.73, 34.79], [-3.35, 10.84, 34.8], [0.8, 2.38, 34.82], [0.94, 6.75, 34.79], [-1.24, 6.49, 34.53], [-5.38, 11.1, 34.52], [-7.37, 8.85, 34.55], [-3.51, 4.52, 34.55], [2.87, 4.28, 32.76], [-1.11, 4.84, 32.57], [-5.75, 8.8, 32.8], [-0.89, 8.95, 32.61], [0.94, 6.31, 32.76], [0.91, 2.73, 32.77], [-3.71, 6.7, 32.74], [-2.88, 10.92, 32.75], [-5.37, 11.08, 30.99], [-1.24, 6.6, 30.97], [-3.35, 4.47, 30.96], [-7.35, 8.83, 30.96], [-3.35, 10.96, 30.82], [-3.29, 6.86, 30.78], [1.03, 6.65, 30.78], [0.85, 2.46, 30.78], [-3.33, 8.85, 30.68], [-1.18, 2.33, 30.7], [0.84, 4.52, 30.62], [-5.38, 6.43, 30.42]], "relaxed_positions_A": [[-3.31, 4.09, 7.48], [-1.04, 6.31, 7.73], [-3.16, 4.18, 10.18], [-1.21, 6.19, 10.43], [-3.17, 6.38, 13.42], [-1.06, 4.26, 13.66], [-3.17, 6.38, 16.12], [-1.06, 4.26, 16.37], [-3.17, 4.26, 19.28], [-1.06, 6.38, 19.53], [-3.17, 4.26, 21.99], [-1.06, 6.38, 22.24], [-3.17, 6.96, 25.13], [-1.17, 8.76, 25.42], [-3.24, 6.53, 27.93], [-1.12, 4.61, 28.16], [-3.31, 8.34, 7.48], [-5.26, 6.31, 7.73], [-3.16, 8.43, 10.18], [-5.44, 6.19, 10.43], [-3.17, 10.64, 13.42], [-1.06, 8.51, 13.66], [-3.17, 10.64, 16.12], [-1.06, 8.51, 16.37], [-3.17, 8.51, 19.28], [-5.29, 6.38, 19.53], [-3.17, 8.51, 21.99], [-5.29, 6.38, 22.24], [-3.22, 11.16, 25.14], [-5.35, 8.73, 25.39], [-3.27, 10.82, 27.92], [-1.14, 9.16, 28.8], [-7.54, 8.34, 7.48], [-5.26, 10.57, 7.73], [-7.38, 8.43, 10.18], [-5.44, 10.45, 10.43], [1.06, 2.13, 13.42], [-5.29, 8.51, 13.66], [1.06, 2.13, 16.12], [-5.29, 8.51, 16.37], [-7.4, 8.51, 19.28], [-5.29, 10.64, 19.53], [-7.4, 8.51, 21.99], [-5.29, 10.64, 22.24], [0.99, 2.69, 25.12], [3.1, 4.47, 25.43], [1.0, 2.28, 27.91], [-5.32, 8.82, 28.13], [0.92, 4.09, 7.48], [-1.04, 2.06, 7.73], [1.07, 4.18, 10.18], [-1.21, 1.94, 10.43], [1.06, 6.38, 13.42], [3.17, 4.26, 13.66], [1.06, 6.38, 16.12], [3.17, 4.26, 16.37], [1.06, 4.26, 19.28], [-1.06, 2.13, 19.53], [1.06, 4.26, 21.99], [-1.06, 2.13, 22.24], [0.86, 7.0, 25.12], [-1.14, 4.47, 25.41], [0.95, 6.53, 27.9], [2.98, 4.62, 28.19], [2.92, 4.03, 52.97], [-1.05, 5.09, 52.97], [-5.94, 8.69, 52.96], [-0.65, 8.94, 52.96], [0.39, 6.86, 53.0], [1.48, 2.27, 52.99], [-3.12, 6.14, 52.99], [-3.47, 11.49, 52.99], [0.94, 4.56, 51.32], [-5.41, 6.69, 51.32], [-3.3, 8.82, 51.18], [-1.18, 2.43, 51.2], [-3.32, 6.79, 51.05], [-3.27, 10.84, 51.05], [0.84, 2.46, 51.05], [1.03, 6.66, 51.05], [-1.28, 6.28, 50.85], [-5.3, 11.35, 50.84], [-7.12, 8.93, 50.85], [-3.7, 4.45, 50.85], [2.9, 4.25, 48.96], [-1.03, 4.87, 48.96], [-5.72, 8.66, 48.96], [-0.87, 8.96, 48.96], [0.88, 6.3, 48.98], [0.98, 2.83, 48.98], [-3.69, 6.63, 48.98], [-2.9, 11.0, 48.98], [-5.37, 11.14, 47.2], [-1.22, 6.49, 47.2], [-3.5, 4.52, 47.18], [-7.33, 8.86, 47.19], [-3.34, 10.87, 46.94], [-3.25, 6.76, 46.94], [1.01, 6.74, 46.94], [0.86, 2.38, 46.94], [-3.29, 8.82, 46.78], [-1.18, 2.43, 46.76], [0.93, 4.56, 46.58], [-5.41, 6.69, 46.58], [2.78, 4.33, 44.92], [-0.91, 4.79, 44.92], [-5.63, 8.54, 44.92], [-0.95, 9.08, 44.92], [0.54, 6.82, 44.92], [1.33, 2.31, 44.92], [-3.16, 6.32, 44.92], [-3.43, 11.31, 44.92], [0.93, 4.56, 43.26], [-5.41, 6.69, 43.26], [-3.29, 8.82, 43.05], [-1.18, 2.43, 43.07], [-3.25, 6.76, 42.89], [-3.34, 10.87, 42.9], [0.87, 2.38, 42.9], [1.01, 6.74, 42.89], [-1.22, 6.49, 42.64], [-5.37, 11.15, 42.64], [-7.32, 8.86, 42.65], [-3.5, 4.52, 42.65], [2.9, 4.27, 40.86], [-1.02, 4.85, 40.87], [-5.68, 8.65, 40.86], [-0.91, 8.97, 40.87], [0.96, 6.25, 40.86], [0.91, 2.88, 40.86], [-3.74, 6.69, 40.86], [-2.85, 10.94, 40.86], [-5.37, 11.14, 39.09], [-1.22, 6.49, 39.09], [-3.5, 4.52, 39.07], [-7.33, 8.86, 39.08], [-3.34, 10.87, 38.84], [-3.25, 6.76, 38.84], [1.01, 6.74, 38.84], [0.86, 2.38, 38.83], [-3.29, 8.82, 38.68], [-1.18, 2.43, 38.66], [0.93, 4.56, 38.47], [-5.41, 6.69, 38.47], [2.78, 4.33, 36.81], [-0.91, 4.79, 36.81], [-5.63, 8.54, 36.81], [-0.95, 9.08, 36.81], [0.54, 6.82, 36.81], [1.33, 2.31, 36.81], [-3.16, 6.32, 36.81], [-3.43, 11.31, 36.81], [0.93, 4.56, 35.15], [-5.41, 6.69, 35.15], [-3.3, 8.82, 34.96], [-1.2, 2.43, 34.98], [-3.24, 6.76, 34.79], [-3.34, 10.87, 34.8], [0.84, 2.39, 34.81], [0.98, 6.76, 34.79], [-1.22, 6.49, 34.52], [-5.36, 11.12, 34.51], [-7.34, 8.86, 34.54], [-3.49, 4.53, 34.54], [2.88, 4.32, 32.69], [-1.08, 4.84, 32.63], [-5.7, 8.83, 32.77], [-0.89, 8.96, 32.66], [0.96, 6.31, 32.76], [0.92, 2.76, 32.77], [-3.71, 6.72, 32.74], [-2.85, 10.91, 32.75], [-5.35, 11.05, 31.01], [-1.23, 6.58, 30.98], [-3.36, 4.48, 30.96], [-7.35, 8.83, 30.98], [-3.31, 10.96, 30.83], [-3.27, 6.83, 30.79], [1.02, 6.66, 30.78], [0.86, 2.47, 30.78], [-3.32, 8.83, 30.66], [-1.17, 2.35, 30.7], [0.91, 4.53, 30.62], [-5.38, 6.42, 30.41]], "largest_force_eV_per_A": 0.063}, "run_times": ["structure search with the learned potential PET-MAD and D3 (184 atoms): 482 s on 16 vCPUs (Intel Xeon).", "r²SCAN+rVV10 potentials and edges of a bulk crystal in our DFT code, 2 runs (4 to 40 atoms): 6 to 16 s each on 16 vCPUs (AMD EPYC, Intel Xeon).", "HSE06 band edges of a bulk crystal in our DFT code (4 atoms): 9 s on 16 vCPUs (AMD EPYC).", "HSE06 band edges of a bulk crystal in our DFT code (40 atoms): 50 s on 60 vCPUs (AMD EPYC).", "r²SCAN+rVV10 relaxation of a slab in our DFT code, 7 runs (64 to 184 atoms): 161 to 2,145 s each on 16 vCPUs (AMD EPYC, Intel Xeon).", "r²SCAN+rVV10 single point of a slab in our DFT code, 7 runs (64 to 184 atoms): 58 to 515 s each on 16 vCPUs (Intel Xeon)."]}